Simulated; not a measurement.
{"material": "amorphous Si₈₂Ta₁₃Mg₅ oxynitride with 39% N", "family": "silicate, aluminate and oxynitride glasses", "design": {"Al": 0, "Mg": 5, "Sr": 0, "La": 0, "Y": 0, "Sc": 0, "Ta": 13, "Ti": 0, "nitrogen": 39}, "nominal_atomic_percent": {"Si": 30.53, "Ta": 4.84, "Mg": 1.86, "O": 38.29, "N": 24.48}, "method": "One small cell of this glass, which a learned potential quenched from the melt. r²SCAN in the DFT code relaxed the atoms without spin, in a cell whose volume the potential had set, and HSE06 was run on the result. A gap lies between a cell's highest filled and lowest empty levels at Γ, so tail and defect states count. The formation energy is from the elements' crystals and O₂ and N₂ molecules, with no correction. The quench is many orders of magnitude faster than any real melt's, and the glass has no hydrogen or pores, so a deposited film may be denser or lighter. This composition may crystallise, unmix or lose nitrogen when it is really melted.", "check_against_measurements": "None of these values has been checked against measurements.", "atoms_in_the_cell": {"Mg": 2, "N": 20, "O": 32, "Si": 25, "Ta": 4}, "shows_crystalline_order": false, "formation_energy_ev_per_atom": -2.073, "r2scan_gap_ev": 2.684, "hse06_gap_ev": 3.615, "relaxation": {"converged": true, "steps": 8, "energy_change_ev": -0.222, "largest_force_left_ev_per_angstrom": 0.037}, "structure_from_the_learned_potential": {"cubic_cell_side_angstrom": 10.276, "positions_angstrom": {"Mg": [[7.168, 8.098, 6.761], [6.798, 5.358, 5.839]], "N": [[0.253, 7.581, 4.462], [2.845, 8.997, 6.394], [4.541, 0.947, 8.132], [4.9, 4.597, 4.706], [2.45, 2.656, 9.79], [7.45, 4.949, 9.777], [9.934, 9.615, 6.653], [7.701, 9.907, 0.191], [7.676, 9.222, 3.309], [2.652, 3.682, 5.824], [8.707, 7.297, 8.04], [7.929, 1.078, 7.767], [6.579, 1.305, 2.853], [9.218, 0.849, 2.13], [7.895, 2.259, 0.11], [7.057, 6.262, 2.752], [5.512, 4.091, 1.453], [4.261, 1.62, 0.828], [8.224, 3.642, 2.092], [2.215, 10.145, 0.472]], "O": [[6.478, 6.189, 7.525], [10.054, 0.816, 9.521], [10.148, 3.965, 0.011], [3.191, 7.601, 0.98], [4.695, 5.802, 9.887], [0.06, 2.214, 6.503], [0.506, 8.651, 9.183], [0.837, 0.256, 4.065], [4.181, 1.975, 3.523], [4.222, 9.855, 2.361], [1.904, 0.419, 8.153], [2.079, 5.392, 10.113], [3.413, 6.325, 6.321], [5.831, 2.13, 6.239], [0.266, 4.819, 5.603], [1.013, 7.337, 7.044], [3.169, 1.131, 5.861], [7.779, 4.109, 4.548], [10.157, 2.799, 3.77], [8.469, 1.031, 5.053], [2.232, 5.709, 4.087], [1.567, 1.907, 2.106], [6.342, 9.394, 8.069], [5.2, 3.374, 9.103], [6.773, 7.454, 9.853], [9.806, 5.449, 3.314], [7.714, 7.069, 5.216], [4.933, 9.217, 10.261], [1.067, 4.148, 7.981], [9.319, 8.168, 1.806], [6.383, 10.064, 5.668], [3.1, 7.428, 8.69]], "Si": [[9.199, 0.983, 6.546], [7.873, 1.933, 1.814], [8.509, 9.564, 1.752], [3.209, 0.237, 7.221], [8.527, 3.861, 0.28], [3.626, 9.182, 0.955], [0.659, 5.933, 4.454], [4.197, 2.149, 9.421], [6.424, 9.002, 9.696], [2.506, 1.555, 0.847], [8.41, 0.927, 9.458], [5.715, 4.562, 10.136], [1.102, 10.122, 9.439], [6.206, 0.72, 7.216], [0.999, 3.599, 6.463], [0.306, 1.405, 3.01], [7.221, 0.278, 4.281], [9.074, 3.976, 3.541], [1.38, 4.012, 9.562], [7.484, 6.417, 8.799], [3.269, 6.504, 10.026], [4.9, 1.11, 2.326], [10.048, 8.176, 7.803], [2.668, 7.488, 7.159], [3.325, 5.161, 5.197]], "Ta": [[8.408, 7.383, 3.473], [6.275, 4.6, 3.03], [4.251, 2.583, 5.282], [1.015, 9.115, 5.315]]}}, "structure_relaxed_by_dft": {"cubic_cell_side_angstrom": 10.276, "positions_angstrom": {"Mg": [[7.18, 8.076, 6.753], [6.765, 5.345, 5.826]], "N": [[0.272, 7.607, 4.469], [2.838, 9.038, 6.418], [4.546, 0.936, 8.149], [4.902, 4.594, 4.688], [2.465, 2.658, 9.82], [7.458, 4.942, 9.761], [9.934, 9.625, 6.662], [7.689, 9.905, 0.186], [7.638, 9.195, 3.293], [2.647, 3.715, 5.823], [8.719, 7.305, 8.043], [7.934, 1.09, 7.771], [6.574, 1.283, 2.867], [9.211, 0.85, 2.145], [7.89, 2.257, 0.129], [7.006, 6.279, 2.642], [5.532, 4.078, 1.456], [4.282, 1.618, 0.842], [8.222, 3.646, 2.106], [2.231, 10.157, 0.47]], "O": [[6.493, 6.188, 7.513], [10.048, 0.816, 9.545], [10.148, 3.941, 0.013], [3.191, 7.591, 0.97], [4.683, 5.77, 9.889], [0.063, 2.226, 6.492], [0.559, 8.66, 9.159], [0.833, 0.262, 4.084], [4.149, 1.904, 3.525], [4.216, 9.813, 2.366], [1.885, 0.485, 8.163], [2.067, 5.396, 10.087], [3.425, 6.351, 6.303], [5.785, 2.09, 6.225], [0.272, 4.851, 5.636], [1.034, 7.379, 6.989], [3.121, 1.207, 5.916], [7.808, 4.12, 4.577], [10.172, 2.806, 3.77], [8.456, 1.026, 5.054], [2.235, 5.726, 4.077], [1.572, 1.898, 2.119], [6.354, 9.39, 8.066], [5.22, 3.361, 9.109], [6.756, 7.451, 9.831], [9.804, 5.456, 3.337], [7.685, 7.1, 5.169], [4.928, 9.241, 10.258], [1.076, 4.127, 7.99], [9.294, 8.164, 1.794], [6.388, 10.031, 5.686], [3.119, 7.421, 8.683]], "Si": [[9.202, 0.994, 6.541], [7.863, 1.926, 1.832], [8.487, 9.553, 1.764], [3.19, 0.276, 7.242], [8.528, 3.86, 0.284], [3.62, 9.172, 0.943], [0.671, 5.956, 4.467], [4.21, 2.143, 9.432], [6.411, 8.997, 9.688], [2.532, 1.56, 0.869], [8.404, 0.923, 9.472], [5.726, 4.553, 10.141], [1.108, 10.142, 9.443], [6.21, 0.69, 7.214], [1.017, 3.614, 6.46], [0.303, 1.401, 3.02], [7.221, 0.237, 4.285], [9.077, 3.977, 3.57], [1.38, 4.0, 9.569], [7.494, 6.419, 8.79], [3.263, 6.498, 10.021], [4.901, 1.064, 2.33], [10.063, 8.171, 7.812], [2.688, 7.508, 7.152], [3.335, 5.173, 5.18]], "Ta": [[8.37, 7.33, 3.429], [6.32, 4.599, 3.001], [4.241, 2.586, 5.257], [1.025, 9.12, 5.331]]}}, "run_times": ["a learned potential's quench at 7 K/ps in LAMMPS, 4 melts to a run, 4 runs (397 to 403 atoms): 5,185 to 5,929 s each on 4 vCPUs (AMD EPYC).", "a learned potential's quench of 6 small cells in LAMMPS (81 atoms): 367 s on 4 vCPUs (AMD EPYC).", "r²SCAN relaxation, 6 runs (80 to 83 atoms): 25 to 115 s each on 16 vCPUs (AMD EPYC).", "r²SCAN single point, 6 runs (80 to 83 atoms): 6 to 18 s each on 16 vCPUs (AMD EPYC, Intel Xeon).", "HSE06 single point, 6 runs (80 to 83 atoms): 13 to 35 s each on 16 vCPUs (AMD EPYC, Intel Xeon)."]}